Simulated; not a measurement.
{"series": "Adsorption of the methylchlorosilanes on hydroxylated monoclinic ZrO₂(-111), with 4.5 bridging OH per nm²", "what_changes": "the number of Cl", "about": "These values are gathered from the members' own records, and the series may have further members that aren't given here. A pair of members is compared in the methods that have both. The methods disagree on it if two put it in opposite orders, each by more than any stated margin, and it's otherwise too close to tell if one is within that margin. Signs are counted likewise. A percentage is null where the mean size is within the margin. Agreement between methods doesn't show that they're right.", "quantities": [{"quantity": "adsorption energy, in eV", "methods_and_checks": ["Plane-wave PAW DFT, with one adsorbate in a periodic slab's cell. A learned potential proposed the poses, r²SCAN+rVV10 relaxed the best, and the other functionals took its lowest structure, which they relaxed again on metals and left as it was elsewhere, so another form may be lower in them. Each value is for the lowest structure found in which the adsorbate stays whole, counted from the clean slab and the free adsorbate, and is negative for binding. A member that reacted in every start, or in effect in its lowest structure, is missing. Reactions weren't searched for and no barrier was calculated, so a member with no remark on a lower product may be only metastable too. Members can also differ in their cell, as each one's coverage shows, and unlike surfaces in their slab's thickness and in how fully they're ended."], "members": [{"member": "SiMe4", "note": "0.8 per nm²; no bond to the surface; its class is unchecked against measurements", "r²SCAN+rVV10": -0.6, "rev-vdW-DF2": -0.48, "RPBE-D3": -0.62, "HSE06-D3": -0.76, "ωB97M-V": -0.66}, {"member": "SiMe3Cl", "note": "0.8 per nm²; Cl bonded to the surface's Zr at 3.04 Å; the search also met a lower product of a reaction, at -1.93 eV in r²SCAN+rVV10; its class is unchecked against measurements", "r²SCAN+rVV10": -0.68, "rev-vdW-DF2": -0.56, "RPBE-D3": -0.59, "HSE06-D3": -0.83, "ωB97M-V": -0.74}, {"member": "SiMe2Cl2", "note": "0.8 per nm²; Cl bonded to the surface's Zr at 2.58 Å, hydrogen-bonded, with 1 Si–Cl bond much stretched, with 1 Zr–O bond of the slab opened; the search also met a lower product of a reaction, at -2.07 eV in r²SCAN+rVV10; its class is unchecked against measurements; its own record has a doubt", "r²SCAN+rVV10": -0.94, "rev-vdW-DF2": -0.64, "RPBE-D3": -0.48, "HSE06-D3": -1.3, "ωB97M-V": -1.08}, {"member": "SiMeCl3", "note": "0.8 per nm²; Cl bonded to the surface's Zr at 2.61 Å, hydrogen-bonded, with 2 Si–Cl bonds much stretched, with 1 Zr–O bond of the slab opened; the search also met a lower product of a reaction, at -2.42 eV in r²SCAN+rVV10; its class is unchecked against measurements; its own record has a doubt", "r²SCAN+rVV10": -1.81, "rev-vdW-DF2": -1.45, "RPBE-D3": -1.15, "HSE06-D3": -2.11, "ωB97M-V": -1.97}, {"member": "SiCl4", "note": "0.8 per nm²; Cl bonded to the surface's Zr at 2.67 Å, hydrogen-bonded, with 1 Si–Cl bond much stretched, with 1 Zr–O bond of the slab opened; its class is unchecked against measurements; its own record has a doubt", "r²SCAN+rVV10": -2.27, "rev-vdW-DF2": -1.88, "RPBE-D3": -1.59, "HSE06-D3": -2.68, "ωB97M-V": -2.42}], "agreement": {"margin": 0.05, "all methods": {"on_each_member's_sign": {"agree": 5, "disagree": 0}, "on_each_pair's_order": {"agree": 7, "disagree": 2, "too_close_to_tell": 1}}, "rev-vdW-DF2 against r²SCAN+rVV10": {"on_each_member's_sign": {"agree": 5, "disagree": 0}, "on_each_pair's_order": {"agree": 10, "disagree": 0}, "mean_difference": 0.258, "mean_absolute_difference_as_percent_of_the_mean_size": 20.5, "mean_absolute_difference_in_changes_between_members_as_percent_of_their_mean_size": 17.4}, "RPBE-D3 against r²SCAN+rVV10": {"on_each_member's_sign": {"agree": 5, "disagree": 0}, "on_each_pair's_order": {"agree": 7, "disagree": 2, "too_close_to_tell": 1}, "mean_difference": 0.374, "mean_absolute_difference_as_percent_of_the_mean_size": 30.3, "mean_absolute_difference_in_changes_between_members_as_percent_of_their_mean_size": 44.1}, "HSE06-D3 against r²SCAN+rVV10": {"on_each_member's_sign": {"agree": 5, "disagree": 0}, "on_each_pair's_order": {"agree": 10, "disagree": 0}, "mean_difference": -0.276, "mean_absolute_difference_as_percent_of_the_mean_size": 21.9, "mean_absolute_difference_in_changes_between_members_as_percent_of_their_mean_size": 16.1}, "ωB97M-V against r²SCAN+rVV10": {"on_each_member's_sign": {"agree": 5, "disagree": 0}, "on_each_pair's_order": {"agree": 10, "disagree": 0}, "mean_difference": -0.114, "mean_absolute_difference_as_percent_of_the_mean_size": 9.0, "mean_absolute_difference_in_changes_between_members_as_percent_of_their_mean_size": 6.5}}}]}